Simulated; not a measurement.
{"material": "I4/mmm SrO₂(001) on C2/c Rb₂PaF₇(20-1)", "family": "junctions of semiconductors and insulators", "design": {"substrate": "Rb2PaF7", "film": "SrO2", "fit": 1}, "method": "One abrupt interface between two stoichiometric slabs in vacuum, at 0 K, with the film strained to the substrate. Indices are on the axes of each space group's standard setting. Each crystal was relaxed beforehand in r²SCAN+rVV10 in VASP. The learned potential PET-MAD ranked its faces and endings, and with D3 chose the arrangement, and but for magnetic metals and some other magnets set the film's thinning and inner displacements and each slab's far face, which DFT holds as they are. r²SCAN+rVV10 in our DFT code (PAW, 480 eV, dipole correction) relaxed up to 6 Å on each side of the interface, and the same atoms of each slab alone, for up to three pairs of endings. The values are those of the pair with the highest work of separation less the cost of its two cuts, which is the potential's less what the bare slabs gain in DFT. Band edges are those of the unstrained bulk crystals in HSE06, plus any spin–orbit shift from r²SCAN in VASP, lined up by the atoms' potentials in each slab's middle, and followed to the interface along any field there.", "check_against_measurements": {"summary": "The valence offsets were compared with published measurements on 103 pairs, whatever face was measured, and the conduction offsets on 40, many of them derived from measured gaps. They were 0.91 and 0.93 eV off (root mean square). Half of the valence offsets were within 0.38 eV, but 19 missed by over 1 eV, and the worst by 3.9 eV. Sorted afterwards, those with a face that is said to be made neutral by a partly filled plane, or with a warning of a field, did no better than predicting no change, and those with a gap of over 6 eV were about 1.2 eV off. The work and the dipole are unchecked. About a fifth of the library was added after this comparison: most of its magnets, ordered alloys and semimetals, every crystal of over 24 atoms, and those with Pr, Nd or a noble gas.", "properties": {"valence offset": {"bar": "missed, with a mean error in a change of 0.92 eV, against a bar of 0.35 and 1.76 for predicting no change", "least_change_taken_as_resolved": "0.95 eV"}, "conduction offset": {"bar": "missed, with a mean error in a change of 0.70 eV, against a bar of 0.35 and 1.42 for predicting no change", "least_change_taken_as_resolved": "0.95 eV"}}}, "known_limit": "Our DFT code often warns that a k-mesh, which is shifted off Γ, lacks the crystal's symmetry. For 107 bulk crystals with that warning, the HSE06 gaps were within 0.1 eV of VASP's. Its effect on the slabs is untested.", "warnings": ["Nothing tests how far the two crystals would react in time, or whether this interface could be grown. Other faces, endings or oxygen contents can give very different values."], "caution": "Some of these results are doubtful; see the notes after them.", "substrate": {"formula": "Rb2PaF7", "space_group": "C2/c", "lattice_lengths_A": [13.998, 6.902, 8.129], "face": "(20-1)", "cells_in_the_ending": 1, "outer_planes_before_relaxing": "F, F at 0.9 Å, F at 1.4 Å, Rb₂PaF at 2.1 Å (the cut goes through a plane of F₂, and leaves it partly filled, with F)", "on_the_relaxed_bare_face": "each element's outermost atom lies at a depth of 0.0 Å for F, 1.7 Å for Rb and 1.8 Å for Pa", "hse06_gap_eV": 5.92, "r2scan_rvv10_gap_without_spin_orbit_coupling_eV": 4.66, "spin_orbit_coupling_included": true, "bare_ionisation_energy_eV": 9.97, "bare_electron_affinity_eV": 4.05}, "film": {"formula": "SrO2", "space_group": "I4/mmm", "lattice_lengths_A": [3.532, 3.532, 6.64], "face": "(001)", "cells_in_the_ending": 1, "outer_planes_before_relaxing": "O, Sr at 0.7 Å, O at 1.5 Å", "on_the_relaxed_bare_face": "each element's outermost atom lies at a depth of 0.0 Å for O and 0.8 Å for Sr", "note": "The lattice lengths are the unstrained crystal's, and the bare levels the strained film's.", "hse06_gap_eV": 4.7, "r2scan_rvv10_gap_without_spin_orbit_coupling_eV": 3.46, "spin_orbit_coupling_included": true, "bare_ionisation_energy_eV": 5.97, "bare_electron_affinity_eV": 1.26}, "fit": "4 cells of SrO₂(001) on 1 of Rb₂PaF₇(20-1), with [010] along [010], in 48.9 Å² and 132 atoms; the film is strained by +0.2% and −2.3% in the plane and +0.9% along its normal", "values": {"valence_offset_eV": 3.59, "conduction_offset_eV": 2.37, "work_of_separation_J_per_m2": 0.38, "shortest_distance_across_A": 2.43, "interface_dipole_eV": -0.41, "alignment": "staggered (type II), with the lower conduction edge in Rb₂PaF₇ and the higher valence edge in SrO₂"}, "standard_errors": {}, "definitions": {"valence_offset_eV": "The film's valence edge less the substrate's.", "conduction_offset_eV": "The film's conduction edge less the substrate's.", "work_of_separation_J_per_m2": "The energy to part the interface into two relaxed slabs, with the film still strained.", "shortest_distance_across_A": "The shortest distance between an atom of the substrate and one of the film.", "interface_dipole_eV": "How far joining raises the film's levels against the substrate's, from where a common vacuum level puts them."}, "search": ["the learned potential PET-MAD, with D3's dispersion, relaxed 32 placings, and has a work of separation of 0.49 J/m² for this one", "Rb₂PaF₇ ends, before relaxing and in one cell of its face, in F, F at 0.9 Å, F at 1.4 Å, Rb₂PaF at 2.1 Å (the cut goes through a plane of F₂, and leaves it partly filled, with F)", "SrO₂ ends, before relaxing and in one cell of its face, in O, Sr at 0.7 Å, O at 1.5 Å"], "other_endings": [], "bonding": "shortest distance across 2.43 Å (Sr–F, the film's atom first); contacts within 1.17 times their covalent radii and 0.7 Å of both atoms' shortest: Sr–F 4.1 per nm² at 2.43–2.71 Å, O–Rb 6.1 per nm² at 2.91–3.32 Å", "structure": {"cell_A": [[6.902, 0.0, 0.0], [-3.451, 7.08, 0.0], [0.0, 0.0, 53.76]], "symbols": "F F F Rb Pa F Rb F F F F F F Rb Pa F Rb F F F F F F Rb Pa F Rb F F F F F F Rb Pa F Rb F F F F F F Rb Pa F Rb F F F F F F Rb Pa F Rb F F F O Sr O O Sr O O Sr O O Sr O O Sr O O Sr O O Sr O O Sr O O Sr O O Sr O O Sr O O Sr O O Sr O O Sr O O Sr O O Sr O O Sr O O Sr O O Sr O O Sr O O Sr O O Sr O O Sr O O Sr O", "substrate_atoms": 60, "positions_from_the_learned_potential_A": [[0.67, 7.0, 6.93], [-1.53, 5.58, 7.7], [1.03, 4.2, 7.94], [0.24, 1.52, 8.64], [0.27, 6.07, 8.77], [2.45, 6.25, 8.98], [3.62, 3.79, 9.01], [3.99, 1.11, 9.31], [-0.73, 4.0, 9.89], [-1.46, 6.72, 10.04], [1.57, 2.95, 10.92], [0.91, 5.62, 10.94], [-0.78, 1.67, 11.31], [3.4, 6.18, 12.0], [-0.16, 3.62, 12.09], [4.53, 3.63, 12.0], [3.38, 1.08, 12.21], [-0.82, 5.54, 12.83], [0.89, 1.7, 13.31], [1.5, 4.31, 13.32], [5.4, 0.52, 14.21], [-0.89, 3.13, 14.22], [-2.64, 6.37, 14.7], [3.52, 3.75, 15.29], [0.17, 1.23, 15.42], [2.38, 1.23, 15.42], [0.06, 5.78, 15.54], [0.82, 3.16, 16.13], [2.56, 6.41, 16.61], [5.4, 1.94, 16.62], [-1.95, 5.22, 17.51], [0.89, 0.75, 17.52], [2.64, 4.0, 18.0], [3.39, 1.38, 18.59], [3.28, 5.93, 18.72], [1.07, 5.93, 18.72], [-0.06, 3.41, 18.84], [6.09, 0.79, 19.43], [4.34, 4.03, 19.91], [-1.95, 6.64, 19.92], [1.95, 2.85, 20.81], [2.56, 5.46, 20.82], [4.33, 1.66, 21.23], [0.08, 6.05, 21.79], [3.6, 3.53, 22.04], [-1.11, 3.52, 22.31], [0.06, 0.97, 22.09], [4.2, 5.46, 22.86], [2.62, 1.5, 23.06], [1.87, 4.16, 23.24], [4.9, 0.61, 24.06], [4.09, 3.1, 24.42], [-0.51, 6.08, 24.62], [-0.22, 3.45, 25.14], [3.1, 1.06, 25.27], [0.94, 1.07, 24.83], [3.18, 5.71, 25.51], [2.39, 2.84, 26.38], [4.77, 0.63, 26.63], [-1.38, 7.07, 26.87], [1.82, 3.57, 46.83], [0.09, 1.8, 46.03], [1.82, 3.57, 45.32], [0.09, 1.81, 43.46], [5.26, 0.03, 42.7], [0.09, 1.8, 41.97], [5.27, 0.03, 40.12], [0.09, 1.8, 39.37], [5.27, 0.03, 38.62], [0.09, 1.8, 36.77], [5.27, 0.03, 36.02], [0.09, 1.8, 35.27], [5.27, 0.03, 33.42], [0.09, 1.8, 32.63], [5.27, 0.03, 31.93], [0.08, 1.8, 30.04], [5.24, 0.05, 29.18], [0.07, 1.82, 28.53], [-1.63, 3.57, 46.83], [3.54, 1.8, 46.03], [-1.63, 3.57, 45.32], [3.54, 1.81, 43.46], [1.81, 0.03, 42.7], [3.54, 1.8, 41.97], [1.82, 0.03, 40.12], [3.54, 1.8, 39.37], [1.82, 0.03, 38.62], [3.54, 1.8, 36.77], [1.82, 0.03, 36.02], [3.54, 1.8, 35.27], [1.82, 0.03, 33.42], [3.54, 1.8, 32.65], [1.8, 0.01, 31.93], [3.54, 1.8, 30.18], [1.82, 0.03, 29.3], [3.57, 1.85, 28.69], [5.27, 0.03, 46.83], [0.09, 5.34, 46.03], [5.27, 0.03, 45.32], [0.09, 5.35, 43.46], [-1.64, 3.57, 42.7], [0.09, 5.34, 41.97], [-1.63, 3.57, 40.12], [0.09, 5.34, 39.37], [-1.63, 3.57, 38.62], [0.09, 5.34, 36.77], [-1.63, 3.57, 36.02], [0.09, 5.34, 35.27], [-1.63, 3.57, 33.42], [0.1, 5.35, 32.64], [-1.63, 3.6, 31.94], [0.12, 5.32, 30.04], [-1.63, 3.57, 29.42], [0.09, 5.27, 28.54], [1.82, 0.03, 46.83], [3.54, 5.34, 46.03], [1.82, 0.03, 45.32], [3.54, 5.35, 43.46], [1.81, 3.57, 42.7], [3.54, 5.34, 41.97], [1.82, 3.57, 40.12], [3.54, 5.34, 39.37], [1.82, 3.57, 38.62], [3.54, 5.34, 36.77], [1.82, 3.57, 36.02], [3.54, 5.34, 35.27], [1.82, 3.57, 33.42], [3.53, 5.35, 32.64], [1.81, 3.58, 31.93], [3.51, 5.35, 29.99], [1.83, 3.54, 29.23], [3.54, 5.33, 28.49]], "relaxed_positions_A": [[0.67, 7.0, 6.93], [-1.53, 5.58, 7.7], [1.03, 4.2, 7.94], [0.24, 1.52, 8.64], [0.27, 6.07, 8.77], [2.45, 6.25, 8.98], [3.62, 3.79, 9.01], [3.99, 1.11, 9.31], [-0.73, 4.0, 9.89], [-1.46, 6.72, 10.04], [1.57, 2.95, 10.92], [0.91, 5.62, 10.94], [-0.78, 1.67, 11.31], [3.4, 6.18, 12.0], [-0.16, 3.62, 12.09], [4.53, 3.63, 12.0], [3.38, 1.08, 12.21], [-0.82, 5.54, 12.83], [0.89, 1.7, 13.31], [1.5, 4.31, 13.32], [5.4, 0.52, 14.21], [-0.89, 3.13, 14.22], [-2.64, 6.37, 14.7], [3.52, 3.75, 15.29], [0.17, 1.23, 15.42], [2.38, 1.23, 15.42], [0.06, 5.78, 15.54], [0.82, 3.16, 16.13], [2.56, 6.41, 16.61], [5.4, 1.94, 16.62], [-1.95, 5.22, 17.51], [0.89, 0.75, 17.52], [2.64, 4.0, 18.0], [3.39, 1.38, 18.59], [3.28, 5.93, 18.72], [1.07, 5.93, 18.72], [-0.06, 3.41, 18.84], [6.09, 0.79, 19.43], [4.34, 4.03, 19.91], [-1.95, 6.64, 19.92], [1.95, 2.85, 20.81], [2.56, 5.46, 20.82], [4.3, 1.65, 21.21], [0.06, 6.01, 21.85], [3.61, 3.53, 22.02], [-1.12, 3.54, 22.11], [0.02, 1.01, 22.11], [4.2, 5.45, 22.81], [2.62, 1.5, 23.02], [1.94, 4.11, 23.28], [4.83, 0.36, 23.97], [4.26, 2.96, 24.24], [-0.67, 6.05, 24.65], [-0.23, 3.42, 25.72], [3.11, 1.04, 25.17], [0.94, 1.14, 24.81], [3.26, 5.75, 25.51], [2.53, 2.88, 26.17], [4.8, 0.76, 26.5], [-1.34, 7.18, 26.82], [1.79, 3.63, 46.72], [0.07, 1.86, 45.93], [1.79, 3.64, 45.22], [0.06, 1.88, 43.35], [5.24, 0.1, 42.6], [0.07, 1.87, 41.86], [5.24, 0.1, 40.01], [0.07, 1.87, 39.26], [5.24, 0.1, 38.51], [0.07, 1.87, 36.66], [5.24, 0.1, 35.91], [0.07, 1.87, 35.16], [5.24, 0.1, 33.32], [0.07, 1.86, 32.56], [5.26, 0.09, 31.82], [0.05, 1.87, 29.93], [5.21, 0.14, 29.11], [0.04, 1.95, 28.43], [-1.66, 3.63, 46.72], [3.52, 1.86, 45.93], [-1.66, 3.64, 45.22], [3.51, 1.88, 43.35], [1.79, 0.1, 42.6], [3.52, 1.87, 41.86], [1.79, 0.1, 40.01], [3.52, 1.87, 39.26], [1.79, 0.1, 38.51], [3.52, 1.87, 36.66], [1.79, 0.1, 35.91], [3.52, 1.87, 35.16], [1.79, 0.1, 33.32], [3.52, 1.86, 32.57], [1.78, 0.08, 31.82], [3.53, 1.85, 30.08], [1.8, 0.12, 29.23], [3.53, 1.96, 28.59], [5.24, 0.09, 46.72], [0.07, 5.4, 45.93], [5.24, 0.1, 45.22], [0.06, 5.42, 43.35], [-1.66, 3.64, 42.6], [0.07, 5.41, 41.86], [-1.66, 3.64, 40.01], [0.07, 5.41, 39.26], [-1.66, 3.64, 38.51], [0.07, 5.41, 36.66], [-1.66, 3.64, 35.91], [0.07, 5.41, 35.16], [-1.66, 3.64, 33.32], [0.08, 5.42, 32.56], [-1.65, 3.67, 31.84], [0.09, 5.43, 29.93], [-1.67, 3.66, 29.4], [0.07, 5.31, 28.43], [1.79, 0.09, 46.72], [3.52, 5.4, 45.93], [1.79, 0.1, 45.22], [3.51, 5.42, 43.35], [1.79, 3.64, 42.6], [3.52, 5.41, 41.86], [1.79, 3.64, 40.01], [3.52, 5.41, 39.26], [1.79, 3.64, 38.51], [3.52, 5.41, 36.66], [1.79, 3.64, 35.91], [3.52, 5.41, 35.16], [1.79, 3.64, 33.32], [3.51, 5.42, 32.58], [1.79, 3.65, 31.83], [3.49, 5.46, 29.9], [1.81, 3.64, 29.29], [3.51, 5.4, 28.39]], "largest_force_eV_per_A": 0.052}, "notes_on_the_results": {"warnings": ["Rb₂PaF₇'s bare levels, and so the dipole, are those of its partly filled plane, and may be far from a real surface's. So may the line-up, where the crystals hardly bond."]}, "run_times": ["structure search with the learned potential PET-MAD and D3 (132 atoms): 213 s on 16 vCPUs (AMD EPYC).", "r²SCAN+rVV10 potentials and edges of a bulk crystal in our DFT code (20 atoms): 20 s on 16 vCPUs (AMD EPYC).", "HSE06 band edges of a bulk crystal in our DFT code (20 atoms): 33 s on 60 vCPUs (Intel Xeon).", "r²SCAN+rVV10 potentials and edges of a bulk crystal in our DFT code (3 atoms): 7 s on 16 vCPUs (Intel Xeon).", "HSE06 band edges of a bulk crystal in our DFT code (3 atoms): 8 s on 16 vCPUs (Intel Xeon).", "r²SCAN+rVV10 relaxation of a slab in our DFT code, 2 runs (60 to 132 atoms): 337 to 1,372 s each on 16 vCPUs (AMD EPYC, Intel Xeon).", "r²SCAN+rVV10 single point of a slab in our DFT code, 2 runs (60 to 132 atoms): 138 to 989 s each on 16 vCPUs (Intel Xeon).", "r²SCAN+rVV10 relaxation of a slab in our DFT code (72 atoms): 78 s on 16 vCPUs (Intel Xeon).", "r²SCAN+rVV10 single point of a slab in our DFT code (72 atoms): 175 s on 16 vCPUs (Intel Xeon)."]}